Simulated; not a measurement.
{"material": "Cmcm VB(010) on I-42d AgGaSe₂(101)", "family": "metals on semiconductors and insulators", "design": {"substrate": "AgGaSe2", "film": "VB", "fit": 1}, "method": "One abrupt interface between two stoichiometric slabs in vacuum, at 0 K, with the film strained to the substrate. Indices are on the axes of each space group's standard setting. Each crystal was relaxed beforehand in r²SCAN+rVV10 in VASP. The learned potential PET-MAD ranked its faces and endings, and with D3 chose the arrangement, and but for magnetic metals and some other magnets set the film's thinning and inner displacements and each slab's far face, which DFT holds as they are. r²SCAN+rVV10 in our DFT code (PAW, 480 eV, dipole correction) relaxed up to 6 Å on each side of the interface, and the same atoms of each slab alone, for up to three pairs of endings. The values are those of the pair with the highest work of separation less the cost of its two cuts, which is the potential's less what the bare slabs gain in DFT. Band edges are those of the unstrained bulk crystals in HSE06, plus any spin–orbit shift from r²SCAN in VASP, lined up by the atoms' potentials in each slab's middle, and followed to the interface along any field there.", "check_against_measurements": {"summary": "The barriers were compared with published measurements on 249 pairs, whatever face was measured and with a pair's two barriers related by its measured gap, and were 0.45 eV off for electrons and 0.53 for holes (root mean square), with the largest misses on wide gaps. Their differences between two substrates under one metal beat predicting none, though for electrons only narrowly without the gaps of over 5 eV, but those between two metals on one substrate didn't: they were 0.44 eV off against 0.38, though 70% of those measured at 0.2 eV or more had the right sign. The works were compared with those of 62 pairs, mostly from liquid drops on ceramics or glass and then raised by 28% (the median by which the solid metals' calculated surface energies exceed their liquids' measured surface tensions), and were 0.76 J/m² too high on average, most of all on nitrides, SiC and diamond, and their differences were worse than predicting none (1.04 against 0.54 J/m²). The dipole is unchecked. Where two metals' barriers were calculated to differ by 0.65 eV or more, the measured difference was typically a third of that, so a ranking of metals is the calculation's, and may not hold in real contacts. The 25 electron barriers that were calculated at 0.6 eV or less, with 1.5 eV or more for holes, were 0.5 eV too low on average. About a fifth of the library was added after this comparison: most of its magnets, ordered alloys and semimetals, every crystal of over 24 atoms, and those with Pr, Nd or a noble gas. Eleven electron barriers with those metals, seven of them Cr's, were then 0.77 eV off, or 0.43 without Cr on BN, which was 2.2 eV too low. Three more were stopped unfinished.", "properties": {"electron barrier": {"bar": "missed, with an error in a change of substrate of 0.63 eV, against a bar of 0.40 and 1.31 for predicting no change", "least_change_taken_as_resolved": "0.65 eV"}, "hole barrier": {"bar": "missed, with an error in a change of substrate of 0.80 eV, against a bar of 0.40 and 1.71 for predicting no change", "least_change_taken_as_resolved": "0.8 eV"}}, "failed": {"a barrier's change between two metals on one substrate": "an error of 0.44 eV, against a bar of 0.40 and 0.38 for predicting no change", "work of separation": "an error in a change of 1.04 J/m², against a bar of 0.45 and 0.54 for predicting no change"}}, "known_limit": "Against measurements of liquid metals on crystals with a gap, this method's works of separation did worse than predicting no change. They are those of ideal, clean faces, and can be many times the measured ones, above all on diamond, SiC and nitrides. Our DFT code often warns that a k-mesh, which is shifted off Γ, lacks the crystal's symmetry. For 107 bulk crystals with that warning, the HSE06 gaps were within 0.1 eV of VASP's. Its effect on the slabs is untested.", "warnings": ["Nothing tests how far the two crystals would react in time, or whether this interface could be grown. Other faces, endings or oxygen contents can give very different values."], "caution": "Some of these results are doubtful; see the notes after them.", "substrate": {"formula": "AgGaSe2", "space_group": "I-42d", "lattice_lengths_A": [5.982, 5.982, 10.955], "face": "(101)", "cells_in_the_ending": 1, "outer_planes_before_relaxing": "Se, Ga at 0.5 Å, Se at 1.2 Å, Ga at 1.8 Å", "on_the_relaxed_bare_face": "each element's outermost atom lies at a depth of 0.0 Å for Se, 1.1 Å for Ga and 3.0 Å for Ag", "hse06_gap_eV": 1.39, "r2scan_rvv10_gap_without_spin_orbit_coupling_eV": 0.83, "spin_orbit_coupling_included": true, "bare_ionisation_energy_eV": 5.99, "bare_electron_affinity_eV": 4.6}, "film": {"formula": "VB", "space_group": "Cmcm", "lattice_lengths_A": [3.031, 7.999, 2.955], "face": "(010)", "cells_in_the_ending": 1, "outer_planes_before_relaxing": "V, B at 0.7 Å, B at 1.7 Å, V at 2.4 Å", "on_the_relaxed_bare_face": "each element's outermost atom lies at a depth of 0.0 Å for V and 0.5 Å for B", "note": "The lattice lengths are the unstrained crystal's, and the bare levels the strained film's.", "bare_work_function_eV": 3.69}, "fit": "4 cells of VB(010) on 1 of AgGaSe₂(101), with [001] along [010], in 37.3 Å² and 88 atoms; the film is strained by +3.0% and +1.2% in the plane and −0.5% along its normal", "values": {"electron_barrier_eV": 0.24, "hole_barrier_eV": 1.15, "work_of_separation_J_per_m2": 2.47, "shortest_distance_across_A": 2.23, "interface_dipole_eV": -1.15}, "standard_errors": {"electron_barrier_eV": 0.2, "hole_barrier_eV": 0.2, "interface_dipole_eV": 0.2}, "definitions": {"electron_barrier_eV": "The substrate's conduction edge less the Fermi level.", "hole_barrier_eV": "The Fermi level less the substrate's valence edge.", "work_of_separation_J_per_m2": "The energy to part the interface into two relaxed slabs, with the film still strained.", "shortest_distance_across_A": "The shortest distance between an atom of the substrate and one of the film.", "interface_dipole_eV": "How far joining raises the film's levels against the substrate's, from where a common vacuum level puts them.", "standard_errors": "Rough allowances for tied endings, a field in a slab, charge in r²SCAN's bands or a semimetal's gap on the k-mesh. They aren't statistical, and leave out the method's own error."}, "search": ["the learned potential PET-MAD, with D3's dispersion, relaxed 32 placings of 4 pairs of endings, and has a work of separation of 2.38 J/m² for this one", "AgGaSe₂ ends, before relaxing and in one cell of its face, in Se, Ga at 0.5 Å, Se at 1.2 Å, Ga at 1.8 Å", "VB ends, before relaxing and in one cell of its face, in V, B at 0.7 Å, B at 1.7 Å, V at 2.4 Å"], "other_endings": ["in the same DFT with AgGaSe₂ ending in Ag, Se at 0.7 Å, Ag at 1.3 Å, Se at 2.1 Å, which ranks 0.36 J/m² behind: electron barrier 0.01 eV, hole barrier 1.38 eV, dipole −0.72 eV and work of separation 2.11 J/m², with a bare ionisation energy of 5.78 eV for AgGaSe₂ and B–Ag nearest across (its joined cell's furthest atom, of Ag, moved 1.96 Å; less sure, for charge in r²SCAN's own bands and a rearranged joined cell)", "in the same DFT with AgGaSe₂ ending in Ag, Se at 0.7 Å, Ag at 1.3 Å, Se at 2.1 Å and VB ending in B, V at 0.7 Å, V at 2.3 Å, B at 3.0 Å, which ranks 1.52 J/m² behind: electron barrier −0.01 eV, hole barrier 1.39 eV, dipole +0.99 eV and work of separation 1.34 J/m², with a bare ionisation energy of 5.78 eV for AgGaSe₂, a bare work function of 5.38 eV for VB and B–Se nearest across (its joined cell's furthest atom, of Ag, moved 1.01 Å; less sure, for charge in r²SCAN's own bands and a negative barrier)"], "bonding": "shortest distance across 2.23 Å (B–Ga, the film's atom first); contacts within 1.17 times their covalent radii and 0.7 Å of both atoms' shortest: B–Ga 2.7 per nm² at 2.23 Å, B–Se 2.7 per nm² at 2.38 Å, V–Se 16.1 per nm² at 2.51–2.77 Å, V–Ga 10.7 per nm² at 2.55–2.71 Å", "structure": {"cell_A": [[5.982, 0.0, 0.0], [2.991, 6.241, 0.0], [0.0, 0.0, 50.4]], "symbols": "Ag Se Ag Se Ga Se Ga Se Ag Se Ag Se Ga Se Ga Se Ag Se Ag Se Ga Se Ga Se Ag Se Ag Se Ga Se Ga Se Ag Se Ag Se Ga Se Ga Se V B B V V B B V V B B V V B B V V B B V V B B V V B B V V B B V V B B V V B B V V B B V V B B V", "substrate_atoms": 40, "positions_from_the_learned_potential_A": [[2.8, 4.95, 7.49], [3.88, 0.16, 6.95], [5.67, 1.47, 8.28], [4.62, 3.88, 8.77], [6.06, 5.86, 9.11], [1.71, 1.49, 9.88], [3.0, 3.44, 10.52], [7.47, 5.26, 11.01], [5.98, 1.02, 11.83], [4.3, 2.93, 12.48], [5.98, 4.85, 13.14], [1.5, 0.62, 13.96], [2.99, 2.45, 14.45], [7.66, 4.37, 15.11], [5.98, 0.05, 15.76], [4.49, 1.88, 16.26], [5.98, 3.88, 17.08], [4.3, 5.8, 17.73], [2.99, 1.48, 18.39], [7.48, 3.49, 19.21], [2.99, 5.32, 19.7], [4.67, 0.99, 20.36], [5.98, 2.91, 21.01], [4.49, 4.74, 21.51], [2.99, 0.51, 22.33], [1.31, 2.43, 22.98], [2.99, 4.34, 23.64], [4.49, 0.11, 24.46], [5.98, 1.94, 24.95], [4.67, 3.86, 25.61], [5.98, 5.78, 26.26], [1.5, 1.37, 26.76], [2.86, 3.48, 27.48], [7.24, 5.39, 28.28], [6.12, 0.97, 28.95], [4.43, 2.86, 29.6], [5.69, 4.83, 30.05], [1.7, 0.51, 31.1], [4.7, 2.05, 31.89], [7.58, 4.72, 31.79], [4.65, 0.31, 43.45], [3.15, 4.99, 42.93], [7.64, 5.0, 41.91], [3.16, 3.43, 41.26], [7.64, 5.0, 39.61], [0.16, 0.31, 38.96], [4.65, 0.31, 37.95], [3.16, 5.0, 37.31], [4.65, 0.33, 35.66], [3.17, 5.01, 35.0], [7.65, 5.04, 34.14], [3.12, 3.45, 33.4], [1.66, 0.31, 43.45], [6.14, 4.99, 42.93], [4.65, 5.0, 41.91], [6.15, 3.43, 41.26], [4.65, 5.0, 39.61], [3.15, 0.31, 38.96], [1.66, 0.31, 37.95], [6.14, 5.0, 37.31], [1.66, 0.31, 35.64], [6.14, 5.01, 34.99], [4.65, 4.98, 34.01], [6.18, 3.45, 33.41], [4.65, 3.43, 43.45], [6.14, 1.87, 42.93], [4.65, 1.87, 41.91], [0.16, 0.31, 41.26], [4.65, 1.88, 39.61], [6.15, 3.43, 38.96], [4.65, 3.43, 37.95], [6.15, 1.87, 37.3], [4.65, 3.43, 35.64], [6.15, 1.85, 34.96], [4.64, 1.86, 34.04], [0.18, 0.27, 33.24], [1.66, 3.43, 43.45], [3.15, 1.87, 42.93], [1.66, 1.87, 41.91], [3.16, 0.31, 41.26], [1.66, 1.88, 39.61], [3.15, 3.43, 38.96], [1.66, 3.43, 37.95], [3.15, 1.87, 37.3], [1.66, 3.44, 35.66], [3.15, 1.86, 34.97], [1.66, 1.87, 34.01], [3.15, 0.28, 33.26]], "relaxed_positions_A": [[2.8, 4.95, 7.49], [3.88, 0.16, 6.95], [5.67, 1.47, 8.28], [4.62, 3.88, 8.77], [6.06, 5.86, 9.11], [1.71, 1.49, 9.88], [3.0, 3.44, 10.52], [7.47, 5.26, 11.01], [5.98, 1.02, 11.83], [4.3, 2.93, 12.48], [5.98, 4.85, 13.14], [1.5, 0.62, 13.96], [2.99, 2.45, 14.45], [7.66, 4.37, 15.11], [5.98, 0.05, 15.76], [4.49, 1.88, 16.26], [5.98, 3.88, 17.08], [4.3, 5.8, 17.73], [2.99, 1.48, 18.39], [7.48, 3.49, 19.21], [2.99, 5.32, 19.7], [4.67, 0.99, 20.36], [5.98, 2.91, 21.01], [4.49, 4.74, 21.51], [2.99, 0.51, 22.33], [1.31, 2.43, 22.98], [2.99, 4.34, 23.64], [4.49, 0.11, 24.46], [5.98, 1.94, 24.95], [4.67, 3.86, 25.61], [5.98, 5.78, 26.26], [1.5, 1.37, 26.76], [2.83, 3.51, 27.49], [7.24, 5.44, 28.28], [6.16, 1.04, 28.98], [4.42, 2.89, 29.56], [5.66, 4.85, 30.04], [1.71, 0.53, 31.14], [4.68, 2.04, 31.87], [7.57, 4.73, 31.82], [4.65, 0.3, 43.51], [3.16, 4.97, 42.98], [7.64, 4.98, 41.97], [3.16, 3.42, 41.32], [7.64, 4.98, 39.66], [0.17, 0.3, 39.02], [4.65, 0.3, 38.01], [3.16, 4.98, 37.35], [4.65, 0.31, 35.7], [3.17, 4.99, 35.02], [7.64, 5.02, 34.18], [3.14, 3.42, 33.42], [1.66, 0.3, 43.51], [6.15, 4.97, 42.98], [4.65, 4.98, 41.97], [6.15, 3.42, 41.32], [4.65, 4.98, 39.66], [3.16, 0.3, 39.02], [1.66, 0.3, 38.01], [6.14, 4.98, 37.35], [1.66, 0.3, 35.67], [6.13, 4.99, 35.02], [4.65, 4.95, 34.04], [6.16, 3.42, 33.42], [4.65, 3.42, 43.51], [6.15, 1.85, 42.98], [4.65, 1.86, 41.97], [0.17, 0.3, 41.32], [4.65, 1.86, 39.66], [6.15, 3.42, 39.02], [4.65, 3.42, 38.01], [6.15, 1.86, 37.35], [4.65, 3.41, 35.7], [6.15, 1.84, 35.01], [4.65, 1.84, 34.09], [0.15, 0.28, 33.25], [1.66, 3.42, 43.51], [3.16, 1.85, 42.98], [1.66, 1.86, 41.97], [3.16, 0.3, 41.32], [1.66, 1.86, 39.66], [3.16, 3.42, 39.02], [1.66, 3.42, 38.01], [3.15, 1.85, 37.34], [1.66, 3.42, 35.7], [3.15, 1.84, 35.01], [1.66, 1.86, 34.04], [3.18, 0.29, 33.29]], "largest_force_eV_per_A": 0.041}, "notes_on_the_results": {"warnings": ["The Fermi level has reached r²SCAN's own conduction band, whose carriers hold it back, so the barriers are less sure. The edges are read just behind the relaxed atoms.", "The joined cell has rearranged, moving an atom of Ga in AgGaSe₂ by 1.8 Å, and another search could end elsewhere.", "The crystals have begun to react or mix, and the values include that. These atoms have lost at least half of their shortest bonds to their own crystal, and are bonded to the other: 1 Ga of AgGaSe₂ (from Se to B) and 1 Se of AgGaSe₂ (from Ga to B)."]}, "run_times": ["structure search with the learned potential PET-MAD and D3 (88 atoms): 159 s on 16 vCPUs (AMD EPYC).", "r²SCAN+rVV10 potentials and edges of a bulk crystal in our DFT code (8 atoms): 7 s on 16 vCPUs (Intel Xeon).", "HSE06 band edges of a bulk crystal in our DFT code (8 atoms): 15 s on 16 vCPUs (AMD EPYC).", "r²SCAN+rVV10 relaxation of a slab in our DFT code, 7 runs (40 to 88 atoms): 51 to 518 s each on 16 vCPUs (AMD EPYC, Intel Xeon).", "r²SCAN+rVV10 single point of a slab in our DFT code, 6 runs (40 to 88 atoms): 52 to 462 s each on 16 vCPUs (Intel Xeon).", "r²SCAN+rVV10 single point of a slab in our DFT code (48 atoms): 78 s on 16 vCPUs (AMD EPYC)."]}